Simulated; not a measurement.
{"material": "I4/mcm Cr₅B₃(001) on Fm-3m MgSe(100)", "family": "metals on semiconductors and insulators", "design": {"substrate": "MgSe", "film": "Cr5B3", "fit": 1}, "method": "One abrupt interface between two stoichiometric slabs in vacuum, at 0 K, with the film strained to the substrate. Indices are on the axes of each space group's standard setting. Each crystal was relaxed beforehand in r²SCAN+rVV10 in VASP. The learned potential PET-MAD ranked its faces and endings, and with D3 chose the arrangement, and but for magnetic metals and some other magnets set the film's thinning and inner displacements and each slab's far face, which DFT holds as they are. r²SCAN+rVV10 in our DFT code (PAW, 480 eV, dipole correction) relaxed up to 6 Å on each side of the interface, and the same atoms of each slab alone, for up to three pairs of endings. The values are those of the pair with the highest work of separation less the cost of its two cuts, which is the potential's less what the bare slabs gain in DFT. Band edges are those of the unstrained bulk crystals in HSE06, plus any spin–orbit shift from r²SCAN in VASP, lined up by the atoms' potentials in each slab's middle, and followed to the interface along any field there.", "check_against_measurements": {"summary": "The barriers were compared with published measurements on 249 pairs, whatever face was measured and with a pair's two barriers related by its measured gap, and were 0.45 eV off for electrons and 0.53 for holes (root mean square), with the largest misses on wide gaps. Their differences between two substrates under one metal beat predicting none, though for electrons only narrowly without the gaps of over 5 eV, but those between two metals on one substrate didn't: they were 0.44 eV off against 0.38, though 70% of those measured at 0.2 eV or more had the right sign. The works were compared with those of 62 pairs, mostly from liquid drops on ceramics or glass and then raised by 28% (the median by which the solid metals' calculated surface energies exceed their liquids' measured surface tensions), and were 0.76 J/m² too high on average, most of all on nitrides, SiC and diamond, and their differences were worse than predicting none (1.04 against 0.54 J/m²). The dipole is unchecked. Where two metals' barriers were calculated to differ by 0.65 eV or more, the measured difference was typically a third of that, so a ranking of metals is the calculation's, and may not hold in real contacts. The 25 electron barriers that were calculated at 0.6 eV or less, with 1.5 eV or more for holes, were 0.5 eV too low on average. About a fifth of the library was added after this comparison: most of its magnets, ordered alloys and semimetals, every crystal of over 24 atoms, and those with Pr, Nd or a noble gas. Eleven electron barriers with those metals, seven of them Cr's, were then 0.77 eV off, or 0.43 without Cr on BN, which was 2.2 eV too low. Three more were stopped unfinished.", "properties": {"electron barrier": {"bar": "missed, with an error in a change of substrate of 0.63 eV, against a bar of 0.40 and 1.31 for predicting no change", "least_change_taken_as_resolved": "0.65 eV"}, "hole barrier": {"bar": "missed, with an error in a change of substrate of 0.80 eV, against a bar of 0.40 and 1.71 for predicting no change", "least_change_taken_as_resolved": "0.8 eV"}}, "failed": {"a barrier's change between two metals on one substrate": "an error of 0.44 eV, against a bar of 0.40 and 0.38 for predicting no change", "work of separation": "an error in a change of 1.04 J/m², against a bar of 0.45 and 0.54 for predicting no change"}}, "known_limit": "Against measurements of liquid metals on crystals with a gap, this method's works of separation did worse than predicting no change. They are those of ideal, clean faces, and can be many times the measured ones, above all on diamond, SiC and nitrides. Our DFT code often warns that a k-mesh, which is shifted off Γ, lacks the crystal's symmetry. For 107 bulk crystals with that warning, the HSE06 gaps were within 0.1 eV of VASP's. Its effect on the slabs is untested.", "warnings": ["Nothing tests how far the two crystals would react in time, or whether this interface could be grown. Other faces, endings or oxygen contents can give very different values."], "substrate": {"formula": "MgSe", "space_group": "Fm-3m", "lattice_lengths_A": [5.451, 5.451, 5.451], "face": "(100)", "cells_in_the_ending": 1, "outer_planes_before_relaxing": "MgSe, MgSe at 2.7 Å", "on_the_relaxed_bare_face": "each element's outermost atom lies at a depth of 0.0 Å for Se and 0.2 Å for Mg", "hse06_gap_eV": 2.54, "r2scan_rvv10_gap_without_spin_orbit_coupling_eV": 2.47, "spin_orbit_coupling_included": true, "bare_ionisation_energy_eV": 5.51, "bare_electron_affinity_eV": 2.97}, "film": {"formula": "Cr5B3", "space_group": "I4/mcm", "lattice_lengths_A": [5.404, 5.404, 9.836], "face": "(001)", "cells_in_the_ending": 1, "outer_planes_before_relaxing": "Cr₄, Cr₂B₄ at 1.4 Å, Cr₄ at 2.9 Å", "on_the_relaxed_bare_face": "each element's outermost atom lies at a depth of 0.0 Å for Cr and 1.3 Å for B", "note": "The lattice lengths are the unstrained crystal's, and the bare levels the strained film's.", "bare_work_function_eV": 4.38}, "fit": "1 cell of Cr₅B₃(001) on 2 of MgSe(100), with [010] along [001], in 29.7 Å² and 76 atoms; the film is strained by +0.9% and +0.9% in the plane and −0.3% along its normal", "values": {"electron_barrier_eV": 0.02, "hole_barrier_eV": 2.51, "work_of_separation_J_per_m2": 2.06, "shortest_distance_across_A": 2.53, "interface_dipole_eV": 1.39}, "standard_errors": {}, "definitions": {"electron_barrier_eV": "The substrate's conduction edge less the Fermi level.", "hole_barrier_eV": "The Fermi level less the substrate's valence edge.", "work_of_separation_J_per_m2": "The energy to part the interface into two relaxed slabs, with the film still strained.", "shortest_distance_across_A": "The shortest distance between an atom of the substrate and one of the film.", "interface_dipole_eV": "How far joining raises the film's levels against the substrate's, from where a common vacuum level puts them."}, "search": ["the learned potential PET-MAD, with D3's dispersion, relaxed 30 placings of 3 pairs of endings, and has a work of separation of 2.44 J/m² for this one", "MgSe ends, before relaxing and in one cell of its face, in MgSe, MgSe at 2.7 Å", "Cr₅B₃ ends, before relaxing and in one cell of its face, in Cr₄, Cr₂B₄ at 1.4 Å, Cr₄ at 2.9 Å"], "other_endings": ["in the same DFT with Cr₅B₃ ending in B, Cr₄ at 1.0 Å, Cr₂B₄ at 2.5 Å (the cut goes through a plane of B₂, and leaves it partly filled, with B), which ranks 0.59 J/m² behind: electron barrier 0.18 eV, hole barrier 2.35 eV, dipole +1.77 eV and work of separation 1.48 J/m², with a bare work function of 4.92 eV for Cr₅B₃ and B–Mg nearest across (its joined cell's furthest atom, of B, moved 0.59 Å)", "in the same DFT with Cr₅B₃ ending in B₂, Cr₄ at 1.0 Å, Cr₂B₄ at 2.5 Å, which ranks 0.93 J/m² behind: electron barrier 0.37 eV, hole barrier 2.16 eV, dipole +2.07 eV and work of separation 1.11 J/m², with a bare work function of 5.42 eV for Cr₅B₃ and B–Mg nearest across (its joined cell's furthest atom, of B, moved 0.54 Å)"], "bonding": "shortest distance across 2.53 Å (Cr–Se, the film's atom first); contacts within 1.17 times their covalent radii and 0.7 Å of both atoms' shortest: Cr–Se 13.5 per nm² at 2.53–2.54 Å, Cr–Mg 26.9 per nm² at 2.91 Å", "structure": {"cell_A": [[3.854, 3.854, 0.0], [-3.854, 3.854, 0.0], [0.0, 0.0, 46.08]], "symbols": "Mg Se Mg Se Mg Se Mg Se Mg Se Mg Se Mg Se Mg Se Mg Se Mg Se Mg Se Mg Se Mg Se Mg Se B B Cr Cr Cr Cr Cr Cr B B B B Cr Cr Cr Cr B B Cr Cr Cr Cr Cr Cr B B B B Cr Cr Cr Cr B B Cr Cr Cr Cr Cr Cr B B B B Cr Cr Cr Cr", "substrate_atoms": 28, "positions_from_the_learned_potential_A": [[0.01, 3.85, 7.34], [-1.92, 5.77, 7.13], [1.93, 1.93, 9.87], [-0.0, 3.85, 9.97], [0.0, 3.85, 12.66], [-1.93, 5.78, 12.66], [-1.93, 5.78, 15.39], [0.0, 3.85, 15.39], [0.0, 3.85, 18.11], [-1.93, 5.78, 18.11], [1.93, 1.93, 20.74], [0.0, 3.85, 20.91], [-0.0, 0.01, 23.6], [-1.92, 5.78, 23.59], [-3.85, 3.85, 7.34], [1.93, 5.77, 7.13], [-1.93, 1.93, 9.87], [-0.0, 7.71, 9.97], [0.0, 7.71, 12.66], [1.93, 5.78, 12.66], [1.93, 5.78, 15.39], [0.0, 7.71, 15.39], [0.0, 7.71, 18.11], [1.93, 5.78, 18.11], [-1.93, 1.93, 20.74], [0.0, 7.71, 20.91], [0.01, 3.86, 23.6], [-1.93, 1.93, 23.59], [0.01, 3.87, 38.95], [0.01, 0.01, 38.95], [-0.52, 5.79, 38.35], [-1.92, 3.34, 38.35], [0.54, 1.94, 38.35], [1.93, 4.4, 38.35], [0.01, 0.01, 36.8], [0.01, 3.87, 36.8], [-1.03, 1.94, 36.95], [1.05, 5.79, 36.95], [1.93, 2.83, 36.95], [-1.92, 4.91, 36.95], [0.61, 1.94, 35.46], [1.93, 4.47, 35.47], [-0.6, 5.8, 35.46], [-1.92, 3.26, 35.46], [0.01, 0.01, 34.45], [0.01, 3.87, 34.45], [-0.6, 1.94, 33.43], [1.93, 3.26, 33.43], [0.61, 5.79, 33.43], [-1.92, 4.47, 33.43], [0.01, 3.87, 32.0], [0.01, 0.01, 32.0], [-1.01, 5.8, 32.0], [1.03, 1.94, 32.0], [-1.92, 2.85, 32.0], [1.94, 4.89, 32.0], [0.61, 5.79, 30.56], [-1.92, 4.47, 30.56], [-0.6, 1.94, 30.56], [1.93, 3.26, 30.56], [0.01, 3.87, 29.55], [0.01, 0.01, 29.55], [-0.6, 5.79, 28.54], [-1.92, 3.26, 28.54], [0.61, 1.94, 28.54], [1.93, 4.47, 28.54], [0.01, 0.01, 27.04], [0.01, 3.87, 27.03], [-1.02, 1.94, 27.09], [1.04, 5.8, 27.09], [1.94, 2.84, 27.09], [-1.92, 4.9, 27.09], [0.62, 1.94, 25.71], [1.93, 4.48, 25.72], [-0.61, 5.79, 25.71], [-1.92, 3.25, 25.71]], "relaxed_positions_A": [[0.01, 3.85, 7.34], [-1.92, 5.77, 7.13], [1.93, 1.93, 9.87], [-0.0, 3.85, 9.97], [0.0, 3.85, 12.66], [-1.93, 5.78, 12.66], [-1.93, 5.78, 15.39], [0.0, 3.85, 15.39], [0.0, 3.85, 18.11], [-1.93, 5.78, 18.11], [1.93, 1.93, 20.82], [0.0, 3.86, 20.86], [0.0, 0.01, 23.62], [-1.92, 5.79, 23.56], [-3.85, 3.85, 7.34], [1.93, 5.77, 7.13], [-1.93, 1.93, 9.87], [-0.0, 7.71, 9.97], [0.0, 7.71, 12.66], [1.93, 5.78, 12.66], [1.93, 5.78, 15.39], [0.0, 7.71, 15.39], [0.0, 7.71, 18.11], [1.93, 5.78, 18.11], [-1.93, 1.93, 20.82], [0.0, 7.71, 20.86], [0.0, 3.86, 23.62], [-1.92, 1.93, 23.56], [0.0, 3.86, 38.93], [0.0, 0.01, 38.93], [-0.53, 5.79, 38.33], [-1.92, 3.33, 38.33], [0.53, 1.94, 38.33], [1.93, 4.39, 38.33], [0.0, 0.01, 36.78], [0.0, 3.86, 36.78], [-1.04, 1.94, 36.93], [1.04, 5.79, 36.93], [1.93, 2.82, 36.93], [-1.92, 4.9, 36.93], [0.61, 1.94, 35.44], [1.93, 4.47, 35.44], [-0.6, 5.79, 35.44], [-1.92, 3.26, 35.44], [0.0, 0.01, 34.42], [0.0, 3.86, 34.42], [-0.6, 1.94, 33.41], [1.93, 3.26, 33.41], [0.61, 5.79, 33.41], [-1.92, 4.47, 33.41], [0.0, 3.86, 31.97], [0.0, 0.01, 31.97], [-1.01, 5.79, 31.97], [1.02, 1.94, 31.97], [-1.92, 2.84, 31.97], [1.93, 4.88, 31.97], [0.61, 5.79, 30.54], [-1.92, 4.47, 30.54], [-0.6, 1.94, 30.54], [1.93, 3.26, 30.54], [0.0, 3.86, 29.51], [0.0, 0.01, 29.51], [-0.6, 5.79, 28.51], [-1.92, 3.26, 28.51], [0.61, 1.94, 28.51], [1.93, 4.47, 28.51], [0.0, 0.01, 27.01], [0.0, 3.86, 27.01], [-1.02, 1.94, 27.06], [1.03, 5.79, 27.06], [1.93, 2.84, 27.06], [-1.92, 4.89, 27.06], [0.61, 1.94, 25.72], [1.93, 4.46, 25.72], [-0.6, 5.79, 25.72], [-1.92, 3.26, 25.72]], "largest_force_eV_per_A": 0.022}, "run_times": ["structure search with the learned potential PET-MAD and D3 (76 atoms): 166 s on 16 vCPUs (AMD EPYC).", "r²SCAN+rVV10 potentials and edges of a bulk crystal in our DFT code (2 atoms): 5 s on 16 vCPUs (AMD EPYC).", "HSE06 band edges of a bulk crystal in our DFT code (2 atoms): 6 s on 16 vCPUs (AMD EPYC).", "r²SCAN+rVV10 relaxation of a slab in our DFT code, 7 runs (28 to 76 atoms): 28 to 647 s each on 16 vCPUs (Intel Xeon).", "r²SCAN+rVV10 single point of a slab in our DFT code, 7 runs (28 to 76 atoms): 34 to 290 s each on 16 vCPUs (Intel Xeon)."]}